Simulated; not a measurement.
{"formula": "Sr6InRu2O12", "space_group": "C2/m", "property": "phonon spectrum", "method": {"name": "harmonic phonons by finite displacements in r²SCAN", "program": "Our DFT code for the forces and phonopy 4.13 for the interpolation, with our own scripts for the force constants and sums", "known_error": "In our tests of r²SCAN, 11 of 136 crystals with a measured structure had an imaginary mode, and in 7 crystals whose lowest mode was at 20i to 73i cm⁻¹, VASP's lay within 9 cm⁻¹ of it."}, "notes": ["The force constants are from frozen waves at 6 distinct wavevectors, on a superlattice that is at least 11 Å across.", "The electrons are smeared by 0.15 eV, which weakens any anomaly that comes from the Fermi surface.", "The zone's boundary is listed only where a wave doubles the cell.", "The k-points can move a metal's low modes far: in our tests a denser mesh raised one by half in one metal, and made a large imaginary one real in another.", "The spectrum is that of this magnetic state, and weak moments that the real metal lacks could hide an instability.", "The dispersion's lines are in the reciprocal axes of the conventional cell, and run from Γ up to the wave that doubles the primitive cell. A point with * is interpolated, which is least sure for the lowest branches, and can make a real mode imaginary.", "A negative frequency is an imaginary one.", "Wavevectors q are in the reciprocal axes of the conventional cell.", "The remaining notes are on the crystal's structure and ground state.", "Without a U, r²SCAN can turn an insulating oxide or halide with moments into a metal.", "r²SCAN can give a metal moments that are too large, or that the real one lacks, and can choose the wrong order."], "caution": "Some of these results are doubtful; see the notes after them.", "values": {"has_imaginary_modes": true, "most_imaginary_frequency_cm-1": -70, "most_imaginary_at": "q = (1, 0, 0)", "highest_frequency_cm-1": 792, "optical_frequencies_at_gamma_cm-1": [24, 50, 50, 72, 79, 95, 97, 99, 102, 111, 115, 120, 128, 136, 140, 141, 141, 147, 153, 154, 166, 169, 183, 196, 197, 202, 215, 218, 219, 222, 227, 234, 236, 238, 265, 278, 283, 314, 317, 338, 339, 345, 354, 355, 359, 359, 375, 400, 484, 497, 518, 520, 558, 575, 611, 622, 636, 686, 711, 792], "frequencies_at_zone_boundary_cm-1": {"q = (1, 0, 0)": [-70, 44, 62, 64, 65, 69, 71, 88, 93, 94, 99, 100, 105, 107, 110, 124, 128, 131, 141, 145, 154, 159, 167, 169, 179, 180, 184, 185, 198, 198, 206, 216, 230, 232, 235, 239, 256, 263, 279, 288, 304, 307, 338, 348, 351, 352, 354, 359, 373, 376, 384, 483, 495, 505, 528, 556, 567, 600, 627, 663, 689, 695, 789], "q = (1, 0, 1/2)": [-58, 41, 61, 65, 69, 75, 82, 87, 91, 93, 99, 102, 114, 124, 128, 130, 132, 137, 140, 147, 151, 158, 160, 161, 162, 172, 180, 184, 184, 193, 211, 223, 229, 232, 236, 240, 250, 268, 279, 287, 303, 308, 340, 344, 345, 355, 364, 365, 373, 382, 382, 459, 493, 514, 528, 576, 577, 600, 626, 666, 689, 695, 782], "q = (0, 0, 1/2)": [55, 57, 61, 62, 65, 71, 81, 83, 85, 90, 104, 115, 119, 125, 129, 129, 130, 131, 144, 145, 148, 155, 159, 161, 165, 168, 172, 192, 193, 198, 211, 222, 228, 233, 236, 240, 241, 263, 276, 286, 310, 322, 335, 346, 348, 352, 352, 354, 372, 388, 390, 456, 499, 514, 530, 542, 609, 615, 622, 636, 687, 710, 781], "q = (1/2, 1/2, 1/2)": [55, 65, 82, 84, 85, 88, 93, 94, 100, 102, 109, 109, 119, 122, 123, 127, 135, 144, 145, 153, 153, 161, 161, 168, 170, 170, 188, 200, 212, 213, 221, 223, 226, 232, 236, 240, 249, 276, 277, 294, 299, 305, 306, 330, 339, 361, 364, 369, 375, 392, 400, 476, 480, 506, 534, 551, 561, 617, 631, 669, 686, 697, 767], "q = (1/2, 1/2, 0)": [74, 76, 81, 82, 83, 85, 90, 94, 100, 101, 102, 103, 112, 116, 122, 126, 133, 138, 139, 148, 151, 161, 161, 172, 173, 188, 191, 204, 214, 219, 222, 224, 226, 233, 236, 239, 251, 268, 277, 295, 300, 302, 314, 335, 339, 354, 358, 361, 370, 389, 401, 488, 498, 502, 528, 531, 556, 617, 629, 668, 684, 699, 769]}, "dispersion_cm-1": {"(ζ, 0, 0)": {"ζ = 0": [0, 0, 0, 24, 50, 50, 72, 79, 95, 97, 99, 102, 111, 115, 120, 128, 136, 140, 141, 141, 147, 153, 154, 166, 169, 183, 196, 197, 202, 215, 218, 219, 222, 227, 234, 236, 238, 265, 278, 283, 314, 317, 338, 339, 345, 354, 355, 359, 359, 375, 400, 484, 497, 518, 520, 558, 575, 611, 622, 636, 686, 711, 792], "ζ = 1/2*": [-55, 34, 40, 46, 62, 70, 78, 84, 87, 97, 97, 98, 108, 111, 115, 122, 133, 135, 138, 146, 148, 157, 163, 170, 175, 179, 190, 196, 202, 206, 208, 219, 225, 227, 235, 240, 246, 273, 278, 279, 307, 314, 339, 343, 350, 355, 355, 359, 361, 376, 394, 483, 499, 508, 525, 558, 570, 604, 625, 649, 687, 704, 791], "ζ = 1": [-70, 44, 62, 64, 65, 69, 71, 88, 93, 94, 99, 100, 105, 107, 110, 124, 128, 131, 141, 145, 154, 159, 167, 169, 179, 180, 184, 185, 198, 198, 206, 216, 230, 232, 235, 239, 256, 263, 279, 288, 304, 307, 338, 348, 351, 352, 354, 359, 373, 376, 384, 483, 495, 505, 528, 556, 567, 600, 627, 663, 689, 695, 789]}, "(0, ζ, 0)": {"ζ = 0": [0, 0, 0, 24, 50, 50, 72, 79, 95, 97, 99, 102, 111, 115, 120, 128, 136, 140, 141, 141, 147, 153, 154, 166, 169, 183, 196, 197, 202, 215, 218, 219, 222, 227, 234, 236, 238, 265, 278, 283, 314, 317, 338, 339, 345, 354, 355, 359, 359, 375, 400, 484, 497, 518, 520, 558, 575, 611, 622, 636, 686, 711, 792], "ζ = 1/2*": [72, 75, 79, 81, 82, 88, 93, 95, 96, 101, 103, 106, 112, 115, 122, 129, 130, 136, 139, 147, 153, 159, 163, 171, 173, 190, 194, 202, 215, 218, 220, 225, 228, 229, 234, 247, 247, 264, 281, 295, 300, 302, 314, 335, 339, 354, 358, 360, 374, 387, 401, 490, 494, 505, 526, 533, 556, 613, 641, 656, 694, 695, 769], "ζ = 1": [-70, 44, 62, 64, 65, 69, 71, 88, 93, 94, 99, 100, 105, 107, 110, 124, 128, 131, 141, 145, 154, 159, 167, 169, 179, 180, 184, 185, 198, 198, 206, 216, 230, 232, 235, 239, 256, 263, 279, 288, 304, 307, 338, 348, 351, 352, 354, 359, 373, 376, 384, 483, 495, 505, 528, 556, 567, 600, 627, 663, 689, 695, 789]}, "(0, 0, ζ)": {"ζ = 0": [0, 0, 0, 24, 50, 50, 72, 79, 95, 97, 99, 102, 111, 115, 120, 128, 136, 140, 141, 141, 147, 153, 154, 166, 169, 183, 196, 197, 202, 215, 218, 219, 222, 227, 234, 236, 238, 265, 278, 283, 314, 317, 338, 339, 345, 354, 355, 359, 359, 375, 400, 484, 497, 518, 520, 558, 575, 611, 622, 636, 686, 711, 792], "ζ = 1/4*": [25, 39, 40, 53, 69, 71, 75, 83, 93, 94, 94, 105, 112, 117, 121, 126, 127, 129, 135, 141, 156, 161, 163, 167, 172, 179, 187, 188, 202, 204, 209, 219, 226, 232, 236, 236, 242, 264, 280, 284, 313, 320, 334, 344, 345, 348, 354, 361, 368, 376, 398, 469, 503, 516, 518, 553, 593, 613, 622, 636, 686, 710, 787], "ζ = 1/2": [55, 57, 61, 62, 65, 71, 81, 83, 85, 90, 104, 115, 119, 125, 129, 129, 130, 131, 144, 145, 148, 155, 159, 161, 165, 168, 172, 192, 193, 198, 211, 222, 228, 233, 236, 240, 241, 263, 276, 286, 310, 322, 335, 346, 348, 352, 352, 354, 372, 388, 390, 456, 499, 514, 530, 542, 609, 615, 622, 636, 687, 710, 781]}}, "density_of_states": {"bin_width_cm-1": 40, "percent_of_modes": [1, 6, 14, 14, 9, 12, 5, 6, 7, 6, 0, 1, 4, 3, 1, 3, 2, 3, 0, 2], "percent_imaginary": 0.4}, "mean_frequency_cm-1": null, "zero_point_energy_meV_per_atom": null, "vibrational_entropy_J_per_K_mol_atoms": null, "isochoric_heat_capacity_J_per_K_mol_atoms": null}, "structure": {"cell": {"a": 17.016, "b": 5.668, "c": 6.861, "beta": 114.34}, "sites": [["Sr", "4i", 0.1204, 0, 0.7147], ["Sr", "4i", 0.2128, 0, 0.2879], ["Sr", "4i", 0.4494, 0, 0.713], ["In", "2a", 0, 0, 0], ["Ru", "4i", 0.3316, 0, 0.0038], ["O", "4e", 0.25, 0.25, 0], ["O", "4i", 0.0616, 0, 0.337], ["O", "4i", 0.2799, 0, 0.6844], ["O", "4i", 0.3806, 0, 0.3197], ["O", "8j", 0.0866, 0.2628, -0.0073]], "relaxed_in": "r²SCAN", "starting_structure": "a guess, made by putting other elements into another crystal's structure, and relaxing or resizing it with learned potentials"}, "ground_state": {"method": "r²SCAN", "program": "our DFT code", "energy_above_hull_meV_per_atom": 0, "magnetic_order": "ferromagnetic", "kind_of_order_is_decided_in_this_method": false}, "notes_on_the_results": {"notes": ["The imaginary modes weren't calculated again with more k-points, although too few can make one where the bands are steep.", "There are imaginary modes at 2 of the 6 wavevectors that were calculated. The lowest calculated mode is 70i cm⁻¹ at the zone-boundary point q = (1, 0, 0). It has 77% of its kinetic energy on O and 23% on Sr. O moves furthest. So in r²SCAN the crystal would distort at 0 K, but that functional can invent such a mode in a magnetic metal. In our test it gave a stable ferromagnet (hcp Co) a mode of about 250i cm⁻¹ in two codes, where PBEsol has a real one at 266 cm⁻¹.", "The sums over the modes don't count as values, since they need every mode to be real. With every imaginary mode, which is 0.4% of all, taken as a real one of the same size, the sums over the zone give a mean frequency of 274 cm⁻¹, a zero-point energy of 51.0 meV per atom, and at 298 K an entropy of 26.2 and a heat capacity of 20.9 J/(K·mol of atoms). The lowest gap in the spectrum runs from 257 to 263 cm⁻¹.", "It's calculated as a metal, without LO–TO splitting, so if the real crystal has a gap, the top of each band of modes may be too low.", "The forces are those of its calculated ferromagnetic order at 0 K.", "The remaining notes are on the crystal's structure and ground state.", "The magnetic order is undecided, since the lowest states are too close to rank with confidence.", "The ground state leaves out spin–orbit coupling, which is strong on Ru, and can change or remove the moments, and with them the order and any gap."]}, "run_times": {"this_property": ["Our DFT code, r²SCAN single point, 173 runs (spin-polarised): from 38 s (21 atoms, 192 k-points) to 3.4 min (42 atoms, 96 k-points) on 16 vCPUs, summing to 5.9 h.", "phonopy, phonon spectrum and thermal properties from given force constants (21 atoms): 3 s on 4 vCPUs (AMD EPYC).", "phonopy, phonon density of states from given force constants (21 atoms): 2 s on 4 vCPUs (AMD EPYC).", "phonopy, phonon dispersion from given force constants (21 atoms): 2 s on 4 vCPUs (AMD EPYC).", "Together these used 94 vCPU-hours."]}}